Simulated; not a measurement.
{"film": "amorphous In–Ga–Zn oxide (In:Ga:Zn = 2:1:1)", "defect": "an added H₂ molecule", "series": "H₂ molecules in amorphous In–Ga–Zn oxide (In:Ga:Zn = 2:1:1), from site to site", "method": "Plane-wave PAW DFT in our DFT code, at the one k-point (¼, ¼, ¼) and at the film's own fixed lattice. r²SCAN found the structures, with the middle of a smooth cutoff at 330 eV in the searches and then at 540 eV. HSE06, DD-PBE0 and HISS are single points at those structures, at 510 eV. DD-PBE0 has 1/ε∞ = 0.267 of exact exchange, by the film's calculated ε∞, and HISS is a double range-separated hybrid. An even number of electrons was relaxed without spin, and then tested for a lower magnetic state in r²SCAN, but in the hybrids only at saddles with a narrow gap. \"HSE06, relaxed\" is no single point, but has each structure converged again in HSE06. At each charge DFT relaxed starting structures about the site, and for a full shell that stayed there a learned potential proposed more. The lowest form at the site was taken, which needn't be the lowest in the cell. Where hops were searched, it then settled, step by step, into any lower minimum that it reaches with its electrons kept, either over less than 0.2 eV or, if that minimum is no hop away, by a way no higher than its lowest hop. Values are for the settled form unless they say otherwise. Only intact H₂ was searched, and a split pair may lie lower. Its turning is treated as a harmonic vibration, which is crude in a wide void. A hop moves an O or H by over 1.5 Å to another site, or changes what an H is bonded to. It keeps any trapped electrons at every minimum and saddle on its way, and in r²SCAN has a barrier back of at least 0.15 eV. Its barrier is r²SCAN's highest saddle over the start, with no zero-point energy or correction for images. Where it has several, those within 0.1 eV of that one were tested too, and some lower ones, as where its prefactor is large. Its rate adds the waiting time over any of them that lengthens the wait by a quarter or more in some method. An untested one may still be the slowest. A rate is along that one way, and counts no time in any minimum but the start. A hop's end may fall further. A single hop may be undone, so these aren't the activation energies of diffusion. Climbing-image nudged elastic bands (NEBs) ran towards the likeliest neighbouring minima. A saddle was sought at each hump, and any that converged was relaxed down both sides, until saddles, or NEBs with no hump, joined the two ends, or a few rounds had run. The lowest hops found are given, with each sort of end in turn. Rates are from harmonic transition-state theory with quantum modes and no thermal expansion, times Skodje and Truhlar's tunnelling factor for a parabolic barrier. A prefactor is one saddle's rate divided by exp(−barrier/kT), so it includes the zero-point energy, which the barrier leaves out. Every method's rate has r²SCAN's prefactor, in which any other mode within 15 cm⁻¹ of zero counts as 15. The modes are the whole cell's, at the lower cutoff. Structures and charges are r²SCAN's. In, Ga and Zn count as bonded to O within 2.65, 2.35 and 2.5 Å, and to H within 2.45, 2.2 and 2.25. A bond to O is broken or made if it passes that by 0.15 Å on both sides. Coordinates are in Å from the O, the vacant site, the H or the middle of two H.", "film's_making": "The film is modelled by 8 cubic, periodic and stoichiometric cells of 171 atoms, with no surface and no hydrogen of their own. A learned potential cooled each from a melt, at 10 K/ps from 1,900 to 700 K, at no pressure. r²SCAN relaxed the cells to zero pressure, though a cube keeps a shear stress of about 1 GPa, and aged them: it put a vacancy (neutral, and +2) or a proton at each O, or a hydride beside each metal atom, relaxed, undid that and relaxed again, and kept any form that was over 0.04 eV lower with no O–O or metal–metal bond. A wider search can still find lower ones. A sputtered or ALD film isn't made so, and its structure may differ.", "known_errors": "At 34 sites r²SCAN's search was repeated with twice the effort and another seed. Of their 50 lowest barriers, 37 stayed within 0.05 eV. The rest moved by a median of 24%, and three several-fold, mostly as the defect began in another form. At the full cutoff and with opposite finite differences, 12 hops' r²SCAN prefactors moved by 0.08 of a decade (root mean square; 20%), but the harmonic approximation itself wasn't tested. Converged again in cells eight times as large, in r²SCAN at the lower cutoff, 61 barriers moved by 0.10 eV (root mean square; 12% of their mean), and most where the defect rearranges the film widely. Nine more had saddles whose filled level lay over r²SCAN's conduction edge or within 0.3 eV of it, and at least four of those ionised. Even with their electrons kept at the defect, the nine fell by 25% on average (17% in HSE06 at those structures), and two by over 75%. At the same structures, 31 r²SCAN barriers differed in VASP by 0.05 eV (root mean square; 6%). Against the RPA at the same structures, 36 barriers of defects with H were on average 12% lower in r²SCAN, and 7 to 8% in HSE06 and DD-PBE0, while HISS's scattered by 12%. For 24 of bare vacancies, the root mean square difference was 5% in HSE06 and DD-PBE0, 10% in r²SCAN and 14% in HISS.", "lab_check": "We found no measured barrier or rate that is known to be this defect's, so these values are unchecked. Models of films' anneals and transistors' drift that were built on like calculations have missed their tests against measurements.", "cell": {"atoms": "In36 Ga18 Zn18 O99", "side_Å": 13.0, "film's_density_g/cm³": 6.1}, "site": "cell 3, site 142, an O that was chosen beside its cell's widest void", "charges": [{"charge": "0", "start": {"hydrogen_is": "H₂", "hydrogen": [{"nearest_O_Å": 2.386, "other_H_Å": 0.748, "Bader_charge_e": -0.02}, {"nearest_O_Å": 2.445, "other_H_Å": 0.748, "Bader_charge_e": 0.0}]}, "search": "33 relaxations at neighbouring places, 35 NEBs and 35 saddles", "hops": [{"hop": "from H₂ to one H on metal and a hydroxyl", "saddles_on_the_way": 1, "H_moves_Å": [1.11, 1.67], "film's_change": {"furthest_move": "Zn by 0.97 Å", "move_over_0.5_Å": "3 Zn and 2 O", "bonds_broken": "3 Zn–O", "bonds_made": "2 In–O and 1 Zn–O"}, "saddle": {"its_unstable_mode_moves_most": "H", "hydrogen": [{"nearest_O_Å": 1.192, "next_O_Å": 2.7, "between_those_O_Å": 3.02, "nearest_O's_metals": "Ga at 1.88 Å (4 O), Zn at 2.02 Å (4 O), Zn at 2.09 Å (5 O)", "other_H_Å": 1.034, "Bader_charge_e": 0.44}, {"nearest_O_Å": 2.223, "its_metals": "Zn at 1.79 Å (4 O)", "other_H_Å": 1.034, "Bader_charge_e": -0.43}], "atoms_within_3.5_Å_of_the_moving_H_xyz": "H 0.00 0.00 0.00; H -0.95 -0.11 0.39; O 1.10 -0.01 -0.45; Zn -1.84 -1.23 -0.69; Ga 1.34 -1.86 -0.71; Zn 2.22 0.77 1.05; Zn 0.75 0.45 -2.45; O -1.16 -0.29 -2.42; O -0.36 -2.50 -0.97; O -1.21 2.61 -0.72; Zn -2.13 1.35 -1.79; O 1.68 2.59 0.52; O -0.92 2.31 1.94; Ga -0.07 1.10 2.99; O 1.59 0.43 2.80; Ga -0.04 3.42 0.54; O 1.74 -1.62 -2.52", "imaginary_wavenumber_cm⁻¹": 633}, "end": {"hydrogen_is": "one H on metal and a hydroxyl", "hydrogen": [{"nearest_O_Å": 0.985, "next_O_Å": 2.81, "between_those_O_Å": 2.95, "nearest_O's_metals": "Ga at 1.91 Å (4 O), Zn at 2.07 Å (4 O), Zn at 2.27 Å (5 O)", "other_H_Å": 1.579, "Bader_charge_e": 0.58}, {"nearest_O_Å": 2.472, "its_metals": "Zn at 1.69 Å (3 O), Zn at 1.73 Å (4 O)", "other_H_Å": 1.579, "Bader_charge_e": -0.43}]}, "end_over_the_start_eV": {"r²SCAN": 0.39, "HSE06": 0.31, "DD-PBE0": 0.32, "HISS": 0.36, "HSE06, relaxed": 0.31}, "barrier_eV": {"r²SCAN": 0.63, "HSE06": 0.66, "DD-PBE0": 0.69, "HISS": 0.82, "HSE06, relaxed": 0.66}, "barrier's_range_across_methods": {"eV": 0.19, "percent_of_their_mean": 27}, "zero-point_change_eV": -0.06, "rates": {"100 °C": {"prefactor_THz": 56.0, "log10_of_the_rate_per_second": {"r²SCAN": 5.2, "HSE06": 4.8, "DD-PBE0": 4.5, "HISS": 2.7, "HSE06, relaxed": 4.8}, "range_in_decades": 2.5, "H's_rate_over_D's": 2.4}, "250 °C": {"prefactor_THz": 29.0, "log10_of_the_rate_per_second": {"r²SCAN": 7.4, "HSE06": 7.1, "DD-PBE0": 6.9, "HISS": 5.6, "HSE06, relaxed": 7.1}, "range_in_decades": 1.8, "H's_rate_over_D's": 2.2}, "400 °C": {"prefactor_THz": 19.0, "log10_of_the_rate_per_second": {"r²SCAN": 8.5, "HSE06": 8.3, "DD-PBE0": 8.1, "HISS": 7.2, "HSE06, relaxed": 8.3}, "range_in_decades": 1.4, "H's_rate_over_D's": 2.0}}}, {"hop": "from H₂ to one H on metal and a hydroxyl", "saddles_on_the_way": 1, "H_moves_Å": [2.03, 1.02], "film's_change": {"furthest_move": "Zn by 0.96 Å", "move_over_0.5_Å": "2 Zn", "bonds_broken": "2 Zn–O"}, "saddle": {"its_unstable_mode_moves_most": "H", "hydrogen": [{"nearest_O_Å": 1.314, "next_O_Å": 2.4, "between_those_O_Å": 2.69, "nearest_O's_metals": "Zn at 1.97 Å (4 O), Ga at 1.98 Å (6 O), In at 2.29 Å (6 O)", "other_H_Å": 0.949, "Bader_charge_e": 0.38}, {"nearest_O_Å": 2.262, "its_metals": "Zn at 1.80 Å (3 O)", "other_H_Å": 0.949, "Bader_charge_e": -0.39}], "atoms_within_3.5_Å_of_the_moving_H_xyz": "H 0.00 0.00 0.00; H 0.00 -0.85 0.42; O -0.08 1.17 -0.59; Zn -1.35 0.30 -1.84; Zn -0.75 -2.19 -0.51; O 0.01 1.17 2.09; Ga 0.92 2.27 0.71; O -0.31 -1.33 -2.27; O 2.43 -1.07 -0.61; Zn 1.53 -0.56 -2.26; O 2.62 1.43 0.64; O -2.36 -2.01 0.61; Ga 0.88 -0.06 3.12; Zn 3.09 -0.47 1.13; In -1.89 2.07 1.82; O -3.16 0.20 -1.37", "imaginary_wavenumber_cm⁻¹": 777}, "end": {"hydrogen_is": "one H on metal and a hydroxyl", "hydrogen": [{"nearest_O_Å": 0.984, "next_O_Å": 2.37, "between_those_O_Å": 2.63, "nearest_O's_metals": "Zn at 2.04 Å (4 O), Ga at 2.09 Å (6 O), In at 2.38 Å (6 O)", "other_H_Å": 1.745, "Bader_charge_e": 0.58}, {"nearest_O_Å": 2.659, "its_metals": "Zn at 1.62 Å (3 O)", "other_H_Å": 1.745, "Bader_charge_e": -0.45}]}, "end_over_the_start_eV": {"r²SCAN": 0.37, "HSE06": 0.33, "DD-PBE0": 0.33, "HISS": 0.36, "HSE06, relaxed": 0.33}, "barrier_eV": {"r²SCAN": 0.72, "HSE06": 0.76, "DD-PBE0": 0.77, "HISS": 0.87, "HSE06, relaxed": 0.76}, "barrier's_range_across_methods": {"eV": 0.15, "percent_of_their_mean": 19}, "zero-point_change_eV": -0.03, "rates": {"100 °C": {"prefactor_THz": 7.7, "log10_of_the_rate_per_second": {"r²SCAN": 3.1, "HSE06": 2.7, "DD-PBE0": 2.4, "HISS": 1.2, "HSE06, relaxed": 2.6}, "range_in_decades": 2.0, "H's_rate_over_D's": 2.6}, "250 °C": {"prefactor_THz": 3.6, "log10_of_the_rate_per_second": {"r²SCAN": 5.6, "HSE06": 5.3, "DD-PBE0": 5.1, "HISS": 4.2, "HSE06, relaxed": 5.2}, "range_in_decades": 1.4, "H's_rate_over_D's": 2.3}, "400 °C": {"prefactor_THz": 2.3, "log10_of_the_rate_per_second": {"r²SCAN": 7.0, "HSE06": 6.7, "DD-PBE0": 6.6, "HISS": 5.9, "HSE06, relaxed": 6.6}, "range_in_decades": 1.1, "H's_rate_over_D's": 2.1}}}, {"hop": "H₂ moves to another place", "saddles_on_the_way": 2, "H_moves_Å": [5.53, 4.94], "film's_change": {"furthest_move": "O by 0.84 Å", "move_over_0.5_Å": "2 O and 1 Zn", "bonds_broken": "1 Zn–O", "bonds_made": "1 Zn–O"}, "saddle": {"its_unstable_mode_moves_most": "H", "hydrogen": [{"nearest_O_Å": 1.893, "its_metals": "Zn at 2.09 Å (4 O)", "other_H_Å": 0.759, "Bader_charge_e": 0.06}, {"nearest_O_Å": 1.851, "its_metals": "Zn at 2.06 Å (4 O), In at 2.43 Å (5 O)", "other_H_Å": 0.759, "Bader_charge_e": -0.09}], "atoms_within_3.5_Å_of_the_moving_H_xyz": "H 0.00 0.00 0.00; H 0.36 0.46 -0.48; O -0.80 -1.70 -0.23; Zn -0.59 -0.74 -1.87; O 0.11 0.52 2.06; O 1.43 1.83 -1.14; In 1.34 1.95 1.17; Zn -1.74 0.77 1.86; Ga -0.32 2.59 -1.42; O -1.02 0.97 -2.74; Ga 0.26 -3.12 0.08; O 1.99 -2.49 -0.36; Zn 2.22 0.54 -2.33; O 1.20 -1.11 -2.88; In -2.61 -2.10 0.56; O -3.21 -0.51 -1.04; O -2.10 2.61 -0.99", "imaginary_wavenumber_cm⁻¹": 308}, "end": {"hydrogen_is": "H₂", "hydrogen": [{"nearest_O_Å": 2.021, "its_metals": "Zn at 2.03 Å (3 O)", "other_H_Å": 0.761, "Bader_charge_e": 0.02}, {"nearest_O_Å": 2.138, "its_metals": "Zn at 1.93 Å (3 O)", "other_H_Å": 0.761, "Bader_charge_e": -0.03}]}, "end_over_the_start_eV": {"r²SCAN": 0.38, "HSE06": 0.36, "DD-PBE0": 0.35, "HISS": 0.32, "HSE06, relaxed": 0.35}, "barrier_eV": {"r²SCAN": 1.43, "HSE06": 1.45, "DD-PBE0": 1.46, "HISS": 1.58, "HSE06, relaxed": 1.44}, "barrier's_range_across_methods": {"eV": 0.16, "percent_of_their_mean": 11}, "zero-point_change_eV": 0.01, "rates": {"100 °C": {"prefactor_THz": 90.0, "log10_of_the_rate_per_second": {"r²SCAN": -5.3, "HSE06": -5.6, "DD-PBE0": -5.8, "HISS": -7.4, "HSE06, relaxed": -5.5}, "range_in_decades": 2.1, "H's_rate_over_D's": 1.1}, "250 °C": {"prefactor_THz": 100.0, "log10_of_the_rate_per_second": {"r²SCAN": 0.3, "HSE06": 0.1, "DD-PBE0": -0.1, "HISS": -1.2, "HSE06, relaxed": 0.1}, "range_in_decades": 1.5, "H's_rate_over_D's": 1.3}, "400 °C": {"prefactor_THz": 110.0, "log10_of_the_rate_per_second": {"r²SCAN": 3.3, "HSE06": 3.2, "DD-PBE0": 3.1, "HISS": 2.2, "HSE06, relaxed": 3.2}, "range_in_decades": 1.2, "H's_rate_over_D's": 1.3}}}]}], "note_on_the_runs": "A run of rough relaxations has up to four, with the time of all and the steps of the longest.", "run_times": ["rough r²SCAN relaxations of a search, in our DFT code, 9 runs (173 atoms): 103 to 685 s each on 8 vCPUs (AMD EPYC).", "rough r²SCAN bands, with their saddles and descents, in our DFT code, 35 runs (173 atoms): 108 to 2,437 s each on 8 vCPUs (AMD EPYC, Intel Xeon).", "r²SCAN saddle search and single point, in our DFT code, 3 runs (173 atoms): 229 to 347 s each on 8 vCPUs (AMD EPYC).", "single points in HSE06, DD-PBE0, HISS, with the search for lower states, in our DFT code, 6 runs (173 atoms): 39 to 49 s each on one H200.", "HSE06 saddle search and single point, in our DFT code, 3 runs (173 atoms): 33 to 46 s each on one H200.", "r²SCAN relaxation and single point, in our DFT code, 3 runs (173 atoms): 215 to 262 s each on 8 vCPUs (AMD EPYC).", "HSE06 relaxation and single point, in our DFT code (173 atoms): 30 s on one H100.", "the whole cell's rough r²SCAN force constants, by finite differences, in our DFT code, 4 runs (173 atoms): 209 to 242 s each on one H200.", "HSE06 relaxation and single point, in our DFT code, 2 runs (173 atoms): 28 to 29 s each on one H200."]}